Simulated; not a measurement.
{"series": "Bi in place of Rh at the dislocations of Rh", "what_changes": "the dislocation", "about": "These values are gathered from the members' own records, and the series may have further members that aren't given here. A pair of members is compared in the methods that have both. The methods disagree on it if two put it in opposite orders, each by more than any stated margin, and it's otherwise too close to tell if one is within that margin. Signs are counted likewise. A percentage is null where the mean size is within the margin. Agreement between methods doesn't show that they're right.", "quantities": [{"quantity": "the binding energy at the best place found, in eV (positive for attraction)", "methods_and_checks": ["Plane-wave PAW DFT, on periodic arrays of dislocations 1 to 4 nm apart. PBEsol relaxed the structures, or RPBE those of Fe, Co and Ni, and the other methods are single points. This kind of calculation narrowly missed its check against measurements. r²SCAN gave 9 of 13 bindings within a factor of 1.5 (median error 18%), while H in Al, N in Fe, O in Ta and Ag in Al were 36 to 70% too weak. Differences between like cases had 13 of 16 signs right, but a median error of 53%, where 50% was allowed. That covers only the hosts Al, Fe, Ni, Cu, Ag, Ta and W."], "members": [{"member": "1/2⟨110⟩ edge dislocation"}, {"member": "1/2⟨110⟩ 60° dislocation", "RPBE": 0.9}]}]}